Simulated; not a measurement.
{"material": "I-42d AgGaS₂(101) on I-42d ZnSnP₂(100)", "family": "junctions of semiconductors and insulators", "design": {"substrate": "ZnSnP2", "film": "AgGaS2", "fit": 1}, "method": "One abrupt interface between two stoichiometric slabs in vacuum, at 0 K, with the film strained to the substrate. Indices are on the axes of each space group's standard setting. Each crystal was relaxed beforehand in r²SCAN+rVV10 in VASP. The learned potential PET-MAD ranked its faces and endings, and with D3 chose the arrangement, and but for magnetic metals and some other magnets set the film's thinning and inner displacements and each slab's far face, which DFT holds as they are. r²SCAN+rVV10 in our DFT code (PAW, 480 eV, dipole correction) relaxed up to 6 Å on each side of the interface, and the same atoms of each slab alone, for up to three pairs of endings. The values are those of the pair with the highest work of separation less the cost of its two cuts, which is the potential's less what the bare slabs gain in DFT. Band edges are those of the unstrained bulk crystals in HSE06, plus any spin–orbit shift from r²SCAN in VASP, lined up by the atoms' potentials in each slab's middle, and followed to the interface along any field there.", "check_against_measurements": {"summary": "The valence offsets were compared with published measurements on 103 pairs, whatever face was measured, and the conduction offsets on 40, many of them derived from measured gaps. They were 0.91 and 0.93 eV off (root mean square). Half of the valence offsets were within 0.38 eV, but 19 missed by over 1 eV, and the worst by 3.9 eV. Sorted afterwards, those with a face that is said to be made neutral by a partly filled plane, or with a warning of a field, did no better than predicting no change, and those with a gap of over 6 eV were about 1.2 eV off. The work and the dipole are unchecked. About a fifth of the library was added after this comparison: most of its magnets, ordered alloys and semimetals, every crystal of over 24 atoms, and those with Pr, Nd or a noble gas.", "properties": {"valence offset": {"bar": "missed, with a mean error in a change of 0.92 eV, against a bar of 0.35 and 1.76 for predicting no change", "least_change_taken_as_resolved": "0.95 eV"}, "conduction offset": {"bar": "missed, with a mean error in a change of 0.70 eV, against a bar of 0.35 and 1.42 for predicting no change", "least_change_taken_as_resolved": "0.95 eV"}}}, "warnings": ["Nothing tests how far the two crystals would react in time, or whether this interface could be grown. Other faces, endings or oxygen contents can give very different values."], "caution": "Some of these results are doubtful; see the notes after them.", "substrate": {"formula": "ZnSnP2", "space_group": "I-42d", "lattice_lengths_A": [5.631, 5.631, 11.285], "face": "(100)", "cells_in_the_ending": 1, "outer_planes_before_relaxing": "P₂, Zn₂Sn₂ at 1.5 Å, P₄ at 2.9 Å (the cut goes through a plane of P₄, and leaves it partly filled, with P₂)", "on_the_relaxed_bare_face": "each element's outermost atom lies at a depth of 0.0 Å for P, 1.4 Å for Sn and 1.6 Å for Zn", "hse06_gap_eV": 1.72, "r2scan_rvv10_gap_without_spin_orbit_coupling_eV": 1.29, "spin_orbit_coupling_included": true, "bare_ionisation_energy_eV": 5.56, "bare_electron_affinity_eV": 3.84}, "film": {"formula": "AgGaS2", "space_group": "I-42d", "lattice_lengths_A": [5.735, 5.735, 10.313], "face": "(101)", "cells_in_the_ending": 1, "outer_planes_before_relaxing": "Ag, S at 0.6 Å, Ag at 1.3 Å, S at 2.1 Å", "on_the_relaxed_bare_face": "each element's outermost atom lies at a depth of 0.0 Å for S, 0.4 Å for Ag and 2.1 Å for Ga", "note": "The lattice lengths are the unstrained crystal's, and the bare levels the strained film's.", "hse06_gap_eV": 2.27, "r2scan_rvv10_gap_without_spin_orbit_coupling_eV": 1.56, "spin_orbit_coupling_included": true, "bare_ionisation_energy_eV": 6.16, "bare_electron_affinity_eV": 3.89}, "fit": "2 cells of AgGaS₂(101) on 1 of ZnSnP₂(100), with [010] along [010], in 63.5 Å² and 144 atoms; the film is strained by −1.8% and −4.4% in the plane and +3.2% along its normal", "values": {"valence_offset_eV": -0.32, "conduction_offset_eV": 0.24, "work_of_separation_J_per_m2": 0.69, "shortest_distance_across_A": 2.12, "interface_dipole_eV": 0.29, "alignment": "straddling (type I), with the lower conduction edge in ZnSnP₂ and the higher valence edge in ZnSnP₂"}, "standard_errors": {}, "definitions": {"valence_offset_eV": "The film's valence edge less the substrate's.", "conduction_offset_eV": "The film's conduction edge less the substrate's.", "work_of_separation_J_per_m2": "The energy to part the interface into two relaxed slabs, with the film still strained.", "shortest_distance_across_A": "The shortest distance between an atom of the substrate and one of the film.", "interface_dipole_eV": "How far joining raises the film's levels against the substrate's, from where a common vacuum level puts them."}, "search": ["the learned potential PET-MAD, with D3's dispersion, relaxed 64 placings of 2 pairs of endings, and has a work of separation of 0.76 J/m² for this one", "ZnSnP₂ ends, before relaxing and in one cell of its face, in P₂, Zn₂Sn₂ at 1.5 Å, P₄ at 2.9 Å (the cut goes through a plane of P₄, and leaves it partly filled, with P₂)", "AgGaS₂ ends, before relaxing and in one cell of its face, in Ag, S at 0.6 Å, Ag at 1.3 Å, S at 2.1 Å"], "other_endings": ["in the same DFT with AgGaS₂ ending in S, Ga at 0.4 Å, S at 1.1 Å, Ga at 1.7 Å, which ranks 0.10 J/m² behind: valence offset −0.45 eV, conduction offset +0.11 eV, dipole +0.47 eV and work of separation 0.59 J/m², with a bare ionisation energy of 6.47 eV for AgGaS₂ and S–P nearest across (its joined cell's furthest atom, of P, moved 1.04 Å)"], "bonding": "shortest distance across 2.12 Å (S–P, the film's atom first); contacts within 1.17 times their covalent radii and 0.7 Å of both atoms' shortest: S–P 1.6 per nm² at 2.12 Å, Ag–P 4.7 per nm² at 2.44–2.53 Å, Ag–Zn 3.1 per nm² at 2.63–2.78 Å, Ag–Sn 1.6 per nm² at 2.69 Å", "structure": {"cell_A": [[5.631, 0.0, 0.0], [0.0, 11.285, 0.0], [0.0, 0.0, 61.44]], "symbols": "P P Zn Zn Sn Sn P P P P Zn Zn Sn Sn P P P P Zn Zn Sn Sn P P P P Zn Zn Sn Sn P P P P Zn Zn Sn Sn P P P P Zn Zn Sn Sn P P P P Zn Zn Sn Sn P P P P Zn Zn Sn Sn P P S Ga S Ga S Ag S Ag S Ga S Ga S Ag S Ag S Ga S Ga S Ag S Ag S Ga S Ga S Ag S Ag S Ga S Ga S Ag S Ag S Ga S Ga S Ag S Ag S Ga S Ga S Ag S Ag S Ga S Ga S Ag S Ag S Ga S Ga S Ag S Ag S Ga S Ga S Ag S Ag", "substrate_atoms": 64, "positions_from_the_learned_potential_A": [[3.42, 9.41, 6.67], [1.91, 7.8, 6.7], [2.51, 6.19, 8.29], [0.53, 2.21, 8.56], [2.36, 0.15, 8.08], [5.53, 8.64, 8.12], [1.47, 4.25, 9.31], [4.26, 1.26, 9.5], [4.21, 7.05, 9.59], [1.33, 9.9, 9.79], [5.59, 11.28, 11.01], [2.81, 8.47, 10.95], [0.03, 5.6, 10.97], [2.88, 2.81, 10.92], [4.22, 9.87, 12.25], [1.53, 7.05, 12.37], [1.28, 1.41, 12.37], [4.22, 4.23, 12.5], [2.82, 5.64, 13.78], [0.0, 2.82, 13.78], [2.82, 11.28, 13.78], [0.0, 8.46, 13.78], [1.41, 4.23, 15.06], [4.35, 1.41, 15.19], [4.1, 7.05, 15.19], [1.41, 9.87, 15.31], [0.0, 0.0, 16.59], [2.82, 8.46, 16.59], [0.0, 5.64, 16.59], [2.82, 2.82, 16.59], [4.22, 9.87, 17.88], [1.53, 7.05, 18.0], [1.28, 1.41, 18.0], [4.22, 4.23, 18.13], [2.82, 5.64, 19.41], [0.0, 2.82, 19.41], [2.82, 0.0, 19.41], [0.0, 8.46, 19.41], [1.41, 4.23, 20.69], [4.35, 1.41, 20.82], [4.1, 7.05, 20.82], [1.41, 9.87, 20.94], [0.0, 0.0, 22.23], [2.82, 8.46, 22.23], [0.0, 5.64, 22.23], [2.82, 2.82, 22.23], [4.22, 9.87, 23.51], [1.51, 7.07, 23.63], [1.28, 1.42, 23.62], [4.2, 4.27, 23.75], [2.79, 5.68, 25.06], [0.02, 2.88, 25.02], [2.77, 11.24, 25.03], [5.57, 8.43, 25.08], [1.37, 4.33, 26.35], [4.34, 1.41, 26.31], [4.07, 7.02, 26.54], [1.41, 9.78, 26.6], [0.22, 0.23, 27.6], [2.68, 8.28, 28.0], [0.18, 5.86, 28.03], [2.87, 2.85, 27.73], [1.59, 1.27, 29.06], [4.46, 4.03, 29.35], [2.43, 5.92, 54.77], [1.44, 7.59, 53.79], [5.28, 3.89, 53.95], [3.93, 5.51, 53.16], [5.21, 7.35, 52.62], [0.88, 3.6, 51.76], [2.79, 5.17, 51.18], [1.02, 6.89, 50.61], [5.32, 3.1, 49.64], [3.9, 4.81, 49.24], [5.17, 6.55, 48.58], [3.9, 8.29, 47.91], [2.51, 4.36, 47.51], [0.99, 6.16, 46.56], [2.75, 7.88, 45.99], [3.81, 3.96, 45.42], [5.32, 5.77, 44.47], [3.9, 7.47, 44.07], [2.35, 3.57, 43.4], [1.09, 5.32, 42.73], [2.51, 7.02, 42.34], [3.8, 3.18, 41.39], [5.56, 4.9, 40.81], [3.81, 6.63, 40.24], [2.51, 2.79, 39.29], [1.08, 4.49, 38.89], [2.35, 6.24, 38.23], [1.09, 7.98, 37.56], [5.32, 4.04, 37.16], [3.8, 5.85, 36.21], [5.56, 7.57, 35.64], [0.95, 3.6, 35.03], [2.47, 5.46, 34.16], [1.1, 7.21, 33.7], [5.13, 3.24, 33.01], [3.91, 5.06, 32.46], [5.32, 6.76, 32.0], [0.44, 2.63, 30.73], [2.87, 4.89, 30.45], [0.9, 7.76, 29.81], [5.25, 0.28, 54.77], [4.26, 1.94, 53.79], [2.47, 9.53, 53.95], [1.12, 11.15, 53.16], [2.4, 1.7, 52.62], [3.69, 9.25, 51.76], [5.6, 10.81, 51.18], [3.84, 1.24, 50.61], [2.51, 8.74, 49.64], [1.08, 10.45, 49.24], [2.35, 0.91, 48.58], [1.09, 2.65, 47.91], [5.32, 10.0, 47.51], [3.8, 0.52, 46.56], [5.56, 2.24, 45.99], [0.99, 9.6, 45.42], [2.51, 0.12, 44.47], [1.08, 1.83, 44.07], [5.17, 9.22, 43.4], [3.9, 10.96, 42.73], [5.32, 1.38, 42.34], [0.99, 8.82, 41.39], [2.75, 10.55, 40.81], [0.99, 0.98, 40.24], [5.32, 8.43, 39.29], [3.9, 10.14, 38.89], [5.17, 0.6, 38.23], [3.9, 2.34, 37.56], [2.51, 9.69, 37.16], [0.99, 0.21, 36.21], [2.75, 1.93, 35.64], [3.7, 9.22, 35.01], [5.28, 11.05, 34.16], [3.87, 1.47, 33.72], [2.37, 8.9, 32.9], [0.98, 10.65, 32.36], [2.36, 1.16, 32.1], [3.52, 8.38, 30.54], [5.55, 10.08, 30.4], [3.51, 0.0, 29.88]], "relaxed_positions_A": [[3.42, 9.41, 6.67], [1.91, 7.8, 6.7], [2.51, 6.19, 8.29], [0.53, 2.21, 8.56], [2.36, 0.15, 8.08], [5.53, 8.64, 8.12], [1.47, 4.25, 9.31], [4.26, 1.26, 9.5], [4.21, 7.05, 9.59], [1.33, 9.9, 9.79], [5.59, 11.28, 11.01], [2.81, 8.47, 10.95], [0.03, 5.6, 10.97], [2.88, 2.81, 10.92], [4.22, 9.87, 12.25], [1.53, 7.05, 12.37], [1.28, 1.41, 12.37], [4.22, 4.23, 12.5], [2.82, 5.64, 13.78], [0.0, 2.82, 13.78], [2.82, 11.28, 13.78], [0.0, 8.46, 13.78], [1.41, 4.23, 15.06], [4.35, 1.41, 15.19], [4.1, 7.05, 15.19], [1.41, 9.87, 15.31], [0.0, 0.0, 16.59], [2.82, 8.46, 16.59], [0.0, 5.64, 16.59], [2.82, 2.82, 16.59], [4.22, 9.87, 17.88], [1.53, 7.05, 18.0], [1.28, 1.41, 18.0], [4.22, 4.23, 18.13], [2.82, 5.64, 19.41], [0.0, 2.82, 19.41], [2.82, 0.0, 19.41], [0.0, 8.46, 19.41], [1.41, 4.23, 20.69], [4.35, 1.41, 20.82], [4.1, 7.05, 20.82], [1.41, 9.87, 20.94], [0.0, 0.0, 22.23], [2.82, 8.46, 22.23], [0.0, 5.64, 22.23], [2.82, 2.82, 22.23], [4.22, 9.87, 23.51], [1.51, 7.07, 23.64], [1.28, 1.42, 23.63], [4.2, 4.27, 23.76], [2.8, 5.69, 25.07], [0.04, 2.9, 25.01], [2.78, 11.25, 25.03], [5.57, 8.44, 25.07], [1.37, 4.34, 26.36], [4.35, 1.44, 26.31], [4.08, 7.05, 26.55], [1.39, 9.82, 26.6], [0.18, 0.24, 27.6], [2.72, 8.39, 27.97], [0.19, 5.88, 28.03], [2.86, 2.86, 27.73], [1.6, 1.24, 29.06], [4.45, 4.08, 29.33], [2.46, 5.91, 54.78], [1.47, 7.57, 53.79], [5.31, 3.87, 53.95], [3.96, 5.49, 53.16], [5.24, 7.33, 52.62], [0.9, 3.59, 51.77], [2.81, 5.15, 51.18], [1.05, 6.87, 50.62], [5.35, 3.09, 49.64], [3.92, 4.79, 49.25], [5.19, 6.54, 48.58], [3.93, 8.28, 47.91], [2.53, 4.34, 47.51], [1.01, 6.14, 46.57], [2.77, 7.87, 45.99], [3.83, 3.95, 45.42], [5.35, 5.75, 44.47], [3.92, 7.46, 44.07], [2.38, 3.56, 43.4], [1.11, 5.3, 42.74], [2.53, 7.01, 42.34], [3.83, 3.17, 41.39], [5.59, 4.89, 40.82], [3.83, 6.61, 40.24], [2.53, 2.77, 39.29], [1.11, 4.48, 38.9], [2.38, 6.22, 38.23], [1.11, 7.97, 37.56], [5.35, 4.03, 37.17], [3.83, 5.83, 36.22], [5.59, 7.55, 35.64], [0.94, 3.57, 35.03], [2.48, 5.43, 34.17], [1.11, 7.18, 33.71], [5.16, 3.19, 32.98], [3.9, 5.02, 32.47], [5.36, 6.68, 31.99], [0.43, 2.66, 30.67], [2.86, 4.96, 30.43], [0.93, 7.78, 29.79], [5.27, 0.26, 54.78], [4.28, 1.93, 53.79], [2.49, 9.51, 53.95], [1.14, 11.13, 53.16], [2.42, 1.69, 52.62], [3.72, 9.23, 51.77], [5.63, 10.8, 51.18], [3.86, 1.23, 50.62], [2.53, 8.73, 49.64], [1.11, 10.43, 49.25], [2.38, 0.89, 48.58], [1.11, 2.64, 47.91], [5.35, 9.98, 47.51], [3.83, 0.5, 46.57], [5.59, 2.22, 45.99], [1.02, 9.59, 45.42], [2.53, 0.11, 44.47], [1.11, 1.81, 44.07], [5.19, 9.2, 43.4], [3.93, 10.94, 42.74], [5.35, 1.36, 42.34], [1.01, 8.81, 41.39], [2.77, 10.53, 40.82], [1.02, 0.97, 40.24], [5.35, 8.42, 39.29], [3.92, 10.12, 38.9], [5.19, 0.58, 38.23], [3.93, 2.32, 37.56], [2.53, 9.67, 37.17], [1.01, 0.19, 36.22], [2.77, 1.91, 35.64], [3.7, 9.19, 35.0], [5.31, 11.01, 34.17], [3.9, 1.43, 33.74], [2.37, 8.86, 32.87], [0.99, 10.63, 32.37], [2.44, 1.09, 32.07], [3.61, 8.28, 30.6], [5.55, 10.07, 30.4], [3.44, -0.15, 29.84]], "largest_force_eV_per_A": 0.041}, "notes_on_the_results": {"known_limit": "Our DFT code often warns that a k-mesh, which is shifted off Γ, lacks the crystal's symmetry. For 107 bulk crystals with that warning, the HSE06 gaps were within 0.1 eV of VASP's. Its effect on the slabs is untested. ", "warnings": ["ZnSnP₂'s bare levels, and so the dipole, are those of its partly filled plane, and may be far from a real surface's. So may the line-up, where the crystals hardly bond.", "The joined cell has next to no gap in r²SCAN, so the offsets depend on how the states there are filled.", "The joined cell has rearranged, moving an atom of Ag in AgGaS₂ by 1.5 Å, and another search could end elsewhere.", "The crystals have begun to react or mix, and the values include that. These atoms have lost at least half of their shortest bonds to their own crystal, and are bonded to the other: 1 S of AgGaS₂ (from Ag to P)."]}, "run_times": ["structure search with the learned potential PET-MAD and D3 (144 atoms): 398 s on 16 vCPUs (AMD EPYC).", "r²SCAN+rVV10 potentials and edges of a bulk crystal in our DFT code, 2 runs (8 atoms): 6 to 7 s each on 16 vCPUs (AMD EPYC).", "HSE06 band edges of a bulk crystal in our DFT code, 2 runs (8 atoms): 9 to 11 s each on 16 vCPUs (AMD EPYC).", "r²SCAN+rVV10 relaxation of a slab in our DFT code, 5 runs (64 to 144 atoms): 96 to 505 s each on 16 vCPUs (Intel Xeon).", "r²SCAN+rVV10 single point of a slab in our DFT code, 5 runs (64 to 144 atoms): 35 to 180 s each on 16 vCPUs (Intel Xeon)."]}